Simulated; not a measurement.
{"property": "how strain changes a point defect's energies", "host": "α-quartz", "formula": "SiO2", "defect": "Zr on a site of Si paired with an interstitial H", "symbol": "Zr_Si–H_i", "method": "Plane-wave PAW DFT, in a supercell of 144 sites with one k-point away from Γ, Gaussian smearing of 0.01 eV and no symmetry, at 0 K and without vibrations, dispersion or spin–orbit coupling. Each charge starts from its own lowest site, structure and spin, which a search of many sites, rebonded shapes and random moves had found in r²SCAN and HSE06, without strain and with an older build. HSE06 relaxed the atoms to 0.005 eV/Å without strain, and to 0.01 at each strain of the series. DD-r²SCAN and r²SCAN each moved the atoms again, without strain. Each method has its own lattice and elastic constants, and its cutoff's middle is 510 eV in HSE06, 570 eV in DD-r²SCAN and 570 eV in r²SCAN. DD-r²SCAN is a dielectric-dependent global hybrid on r²SCAN, whose 41.7% of exact exchange is the inverse of r²SCAN's optical permittivity. G₀W₀ gives only the slope of the host's gap, on r²SCAN's orbitals and lattice and among 4×4×2 k-points, and warned that its gap or screening isn't converged. Each relaxed cell was searched for lower electronic states. A strained one starts from the unstrained structure and magnetic order, so another form may come lower under strain. Dipoles come from the stress less the perfect supercell's, averaged over the defect's own symmetry. Charged formation energies have Kumagai and Oba's correction, with r²SCAN's static permittivity and its slope in the strain. Their dipoles take the band edge's own slope, in place of the program's estimated offset.", "known_error": "Against measurements, and as a share of their mean size, HSE06 missed the volumes of 12 dopants in Si, Ge, GaAs and diamond by 20% on average, the pressure shifts of 16 levels in Si, Ge, GaAs and InP by 19%, and the traceless dipoles of 6 defects in Si and diamond by 26%, with every clear sign right. Most of those levels' shifts are largely the band's own. No other host was checked, and so no oxide or nitride.", "definitions": "Strain and stress are positive in tension. The conventional cell's a lies along x and its b in the plane of x and y, and tensors are listed as xx, yy, zz, yz, xz and xy. The elastic dipole is minus the formation energy's slope in the strain, with the atoms' chemical potentials fixed. The relaxation volume is that energy's slope in the pressure, where 1 Å³ is 6.24 meV/GPa. It's the crystal's change of volume at a fixed number of sites. An atom's listed neighbours are only its nearest, and may leave out bonds that are over about a tenth longer. A charged defect's values depend on where its electrons go, and have the Fermi level tied to the valence band's top unless they name the conduction band. Where a strain splits either edge, dipoles and slopes take its mean, while the series takes the highest valence state and the lowest conduction one. Under biaxial strain the crystal is a film on the named plane with a free face, and under uniaxial stress a bar along the named direction with free sides, both by linear elasticity. Slopes are for the printed orientation under each equivalent plane or direction. The series takes at each sign the one that lowers the energy most, as if the defect could turn. Each charge is oriented and turned by itself, so the difference of two charges' printed slopes needn't be a level's. The values hold only for the printed form and its copies under the host's symmetry. Any form on an unlike site or along an unlike bond wasn't strained, though it can lie close in energy and have slopes of the other sign.", "notes": ["In this host relaxation volumes, and the slopes that follow from them, can depend on the supercell's size. In r²SCAN a larger supercell changed 5 of 14 tested states' relaxation volumes in this host by 12 to 26%.", "A charged state's volume from the pressure series' energies is rough in this host. A level that involves a strongly relaxed state can depend on the cell. "], "host_crystal": {"space_group": "P3_221", "a_b_c_Å": {"HSE06": [4.982, 4.982, 5.467], "DD-r²SCAN": [4.904, 4.904, 5.392], "r²SCAN": [4.919, 4.919, 5.416]}, "volume_per_atom_Å3": {"HSE06": 13.06, "DD-r²SCAN": 12.48, "r²SCAN": 12.61}, "bulk_modulus_GPa": {"HSE06": 32, "DD-r²SCAN": 36, "r²SCAN": 38}, "elastic_constants_in_HSE06_GPa": {"C11": 87, "C12": -3, "C13": 7, "C14": 20, "C24": -20, "C33": 94, "C44": 55, "C56": 20, "C66": 45}, "band_gap_eV": {"HSE06": 7.7, "DD-r²SCAN": 10.63, "r²SCAN": 6.61}, "gap_under_pressure_meV_per_GPa": {"HSE06": 105.0, "DD-r²SCAN": 129.0, "r²SCAN": 93.1, "G₀W₀": 77.2}, "dipole_to_add_per_unit_charge_for_the_conduction_band_in_HSE06_eV": [3.5, 3.5, 3.0, 0.0, 0.0, 0.0]}, "states": [{"charge": 1, "net_spin_μB": 0, "structure_in_HSE06": {"point_group_within_0.1_Å": "1", "in_words": "One Zr has 3 O at 1.89 to 1.90 Å and 1 O at 2.13 Å, and lies 0.20 Å from a site of Si, which in the perfect crystal has 4 neighbours at a mean 1.61 Å. One H lies between the sites, with 1 O at 0.98 Å. One O has 1 H at 0.98 Å, 1 Si at 1.70 Å and 1 Zr at 2.13 Å, and lies 0.47 Å from a site of O, which in the perfect crystal has 2 neighbours at a mean 1.61 Å. The host's other largest moves are O by 0.46 Å, O by 0.38 Å, O by 0.38 Å and O by 0.33 Å.", "nearest_atoms_Å": ["Zr -1.36 0.23 -0.83", "O 0.24 -0.43 0.40", "H 1.09 0.06 0.31", "Si 0.45 -1.97 1.10", "O -2.38 1.54 0.08", "O -0.26 0.97 -2.19", "O -2.41 -1.21 -1.48", "O -3.23 2.29 2.41", "O -2.79 -3.68 -2.06"]}, "Bader_charges_and_volumes_in_HSE06": "Zr +2.70 e and 12.6 Å³; H +0.67 e and 1.7 Å³; O -1.45 e and 16.4 Å³; the perfect host's O -1.68 e and 18.2 Å³; the perfect host's Si +3.35 e and 2.7 Å³", "elastic_dipole_eV": {"HSE06": [-0.2, 7.8, 4.0, 1.8, 1.6, -1.2], "DD-r²SCAN": [-0.6, 8.5, 4.3, 2.3, 1.9, -1.1], "r²SCAN": [-0.5, 8.5, 4.8, 2.2, 2.0, -1.2]}, "relaxation_volume_Å3": {"HSE06": 19.4, "DD-r²SCAN": 18.1, "r²SCAN": 17.7}, "relaxation_volume_with_the_Fermi_level_at_the_conduction_band_Å3": {"HSE06": 36.2, "DD-r²SCAN": 38.8, "r²SCAN": 32.7}, "slopes_of_the_formation_energy": {"meV_per_%_of_biaxial_strain": {"(0 0 1)": {"HSE06": -70, "DD-r²SCAN": -73, "r²SCAN": -69}}, "meV_per_%_of_strain_under_uniaxial_stress": {"[1 0 0]": {"HSE06": 14, "DD-r²SCAN": 31, "r²SCAN": 31}, "[1 1 0]": {"HSE06": -42, "DD-r²SCAN": -44, "r²SCAN": -41}, "[0 1 0]": {"HSE06": -73, "DD-r²SCAN": -79, "r²SCAN": -77}}}}, {"charge": -1, "net_spin_μB": 0, "structure_in_HSE06": {"point_group_within_0.1_Å": "1", "in_words": "One Zr has 1 H at 1.94 Å and 4 O at 1.95 to 2.00 Å, and lies 0.23 Å from a site of Si, which in the perfect crystal has 4 neighbours at a mean 1.61 Å. One H lies between the sites, with 1 Si at 1.77 Å and 1 Zr at 1.94 Å. One O has 1 Si at 1.63 Å and 1 Zr at 1.99 Å, and lies 0.58 Å from a site of O, which in the perfect crystal has 2 neighbours at a mean 1.61 Å. The host's other largest moves are O by 0.60 Å, O by 0.53 Å, O by 0.39 Å and O by 0.38 Å.", "nearest_atoms_Å": ["Zr -0.50 0.64 -0.71", "O 1.00 0.38 0.57", "H -0.52 -1.16 0.02", "Si 1.00 -1.21 0.93", "O -1.62 2.04 0.07", "O -1.81 -0.33 -1.87", "O 0.58 1.46 -2.15", "O -2.47 2.86 2.38", "O -2.48 -1.41 -4.11"]}, "Bader_charges_and_volumes_in_HSE06": "Zr +2.63 e and 11.7 Å³; H -0.62 e and 8.4 Å³; O -1.50 e and 17.7 Å³", "elastic_dipole_eV": {"HSE06": [2.3, 8.0, 7.7, 2.0, -0.3, -1.7], "DD-r²SCAN": [3.5, 9.1, 8.7, 1.7, 0.4, -2.1], "r²SCAN": [3.5, 9.5, 8.5, 1.6, -0.1, -2.2]}, "relaxation_volume_Å3": {"HSE06": 29.5, "DD-r²SCAN": 31.2, "r²SCAN": 29.6}, "relaxation_volume_with_the_Fermi_level_at_the_conduction_band_Å3": {"HSE06": 12.6, "DD-r²SCAN": 10.5, "r²SCAN": 14.7}, "slopes_of_the_formation_energy": {"meV_per_%_of_biaxial_strain": {"(0 0 1)": {"HSE06": -92, "DD-r²SCAN": -112, "r²SCAN": -111}}, "meV_per_%_of_strain_under_uniaxial_stress": {"[1 0 0]": {"HSE06": -7, "DD-r²SCAN": -9, "r²SCAN": -6}, "[1 1 0]": {"HSE06": -48, "DD-r²SCAN": -45, "r²SCAN": -45}, "[0 1 0]": {"HSE06": -77, "DD-r²SCAN": -90, "r²SCAN": -88}}}}], "levels": [{"transition": "(+1/-1)", "above_the_valence_band_eV": {"HSE06": 4.88, "DD-r²SCAN": 6.66, "r²SCAN": 3.99}, "growth_of_its_distance_from_the_valence_band_meV_per_GPa": {"HSE06": 32, "DD-r²SCAN": 41, "r²SCAN": 37}, "growth_of_its_distance_from_the_conduction_band_meV_per_GPa": {"HSE06": 73, "DD-r²SCAN": 88, "r²SCAN": 56}}], "agreement_of_the_methods": "Each of the defect's volumes and slopes has 3 methods. Of the 14 that aren't close to zero, they agree on every sign, and their range is a median 15% of the largest size. They agree on the order of the charges' volumes.", "series_in_HSE06": {"hydrostatic_pressure": {"volume_change_%": [-1.5, 0.0, 1.5], "pressure_GPa": [0.52, 0.0, -0.45], "band_gap_eV": [7.754, 7.702, 7.649], "charge_+1": {"change_in_formation_energy_meV": [60, 0, -55], "the_same_at_the_conduction_band_meV": [111, 0, -108], "mean_distance_from_Zr_to_its_3_nearest_O_Å": [1.894, 1.895, 1.895], "mean_distance_from_H_to_its_1_nearest_O_Å": [0.983, 0.982, 0.981]}, "charge_-1": {"change_in_formation_energy_meV": [92, 0, -87], "mean_distance_from_Zr_to_its_1_nearest_H_Å": [1.931, 1.938, 1.945], "mean_distance_from_H_to_its_1_nearest_Si_Å": [1.762, 1.772, 1.78]}, "(+1/-1)_above_the_valence_band_eV": [4.895, 4.879, 4.862]}, "biaxial_strain_on_(0 0 1)": {"strain_%": [-2.0, -1.0, 0.0, 1.0, 2.0], "stress_GPa": [-1.82, -0.88, 0.0, 0.78, 1.53], "volume_change_per_unit_strain": 1.85, "band_gap_eV": [7.834, 7.768, 7.702, 7.633, 7.55], "rise_of_the_valence_top_beyond_its_mean_slope_meV": [-1, -1, 0, 4, 21], "charge_+1": {"change_in_formation_energy_meV": [137, 70, 0, -69, -128], "the_same_at_the_conduction_band_meV": [269, 135, 0, -138, -280], "mean_distance_from_Zr_to_its_3_nearest_O_Å": [1.894, 1.894, 1.895, 1.895, 1.896], "mean_distance_from_H_to_its_1_nearest_O_Å": [0.986, 0.984, 0.982, 0.98, 0.979]}, "charge_-1": {"change_in_formation_energy_meV": [205, 97, 0, -88, -173], "mean_distance_from_Zr_to_its_1_nearest_H_Å": [1.921, 1.929, 1.938, 1.948, 1.96], "mean_distance_from_H_to_its_1_nearest_Si_Å": [1.757, 1.765, 1.772, 1.774, 1.772]}, "(+1/-1)_above_the_valence_band_eV": [4.913, 4.892, 4.879, 4.869, 4.856]}, "uniaxial_stress_along_[1 0 0]_unless_another_is_named": {"strain_%": [-1.0, 0.0, 1.0], "stress_GPa": [-0.8, 0.0, 0.8], "volume_change_per_unit_strain": 0.89, "band_gap_eV": [7.733, 7.702, 7.657], "rise_of_the_valence_top_beyond_its_mean_slope_meV": [0, 0, 13], "charge_+1": {"direction": ["[1 0 0]", null, "[0 1 0]"], "change_in_formation_energy_meV": [-18, 0, -61], "the_same_at_the_conduction_band_meV": [13, 0, -107], "mean_distance_from_Zr_to_its_3_nearest_O_Å": [1.896, 1.895, 1.896], "mean_distance_from_H_to_its_1_nearest_O_Å": [0.983, 0.982, 0.982]}, "charge_-1": {"direction": ["[1 0 0]", null, "[0 1 0]"], "change_in_formation_energy_meV": [9, 0, -88], "mean_distance_from_Zr_to_its_1_nearest_H_Å": [1.938, 1.938, 1.948], "mean_distance_from_H_to_its_1_nearest_Si_Å": [1.757, 1.772, 1.765]}, "(+1/-1)_above_the_valence_band_eV": [4.892, 4.879, 4.865]}}, "run_times": ["HSE06 relaxation and search for lower states of the perfect supercell, in the DFT code (144 atoms): 24 s on one H200.", "HSE06 relaxation and search for lower states, in the DFT code, 2 runs (145 atoms): 29 to 32 s each on one H100.", "HSE06 relaxations and searches for lower states under strain of the perfect supercell, in the DFT code (144 atoms): 37 s on one H100.", "HSE06 relaxations and searches for lower states under strain of the perfect supercell, in the DFT code, 3 runs (144 atoms): 38 to 68 s each on one H200.", "HSE06 relaxations and searches for lower states under strain, in the DFT code, 2 runs (145 atoms): 144 to 167 s each on one H100.", "DD-r²SCAN relaxation and search for lower states of the perfect supercell, in the DFT code (144 atoms): 47 s on one H200.", "DD-r²SCAN relaxation and search for lower states, in the DFT code, 2 runs (145 atoms): 39 to 52 s each on one H100.", "r²SCAN relaxation and search for lower states of the perfect supercell, in the DFT code (144 atoms): 97 s on 8 vCPUs (AMD EPYC).", "r²SCAN relaxation and search for lower states, in the DFT code, 2 runs (145 atoms): 165 to 175 s each on 8 vCPUs (AMD EPYC 9755)."]}